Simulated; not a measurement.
{"material": "I4/mcm W₅Si₃(110) on P6₃/mmc BN(0001)", "family": "metals on semiconductors and insulators", "design": {"substrate": "BN", "film": "W5Si3", "fit": 1}, "method": "One abrupt interface between two stoichiometric slabs in vacuum, at 0 K, with the film strained to the substrate. Indices are on the axes of each space group's standard setting. Each crystal was relaxed beforehand in r²SCAN+rVV10 in VASP. The learned potential PET-MAD ranked its faces and endings, and with D3 chose the arrangement, and but for magnetic metals and some other magnets set the film's thinning and inner displacements and each slab's far face, which DFT holds as they are. r²SCAN+rVV10 in our DFT code (PAW, 480 eV, dipole correction) relaxed up to 6 Å on each side of the interface, and the same atoms of each slab alone, for up to three pairs of endings. The values are those of the pair with the highest work of separation less the cost of its two cuts, which is the potential's less what the bare slabs gain in DFT. Band edges are those of the unstrained bulk crystals in HSE06, plus any spin–orbit shift from r²SCAN in VASP, lined up by the atoms' potentials in each slab's middle, and followed to the interface along any field there.", "check_against_measurements": {"summary": "The barriers were compared with published measurements on 249 pairs, whatever face was measured and with a pair's two barriers related by its measured gap, and were 0.45 eV off for electrons and 0.53 for holes (root mean square), with the largest misses on wide gaps. Their differences between two substrates under one metal beat predicting none, though for electrons only narrowly without the gaps of over 5 eV, but those between two metals on one substrate didn't: they were 0.44 eV off against 0.38, though 70% of those measured at 0.2 eV or more had the right sign. The works were compared with those of 62 pairs, mostly from liquid drops on ceramics or glass and then raised by 28% (the median by which the solid metals' calculated surface energies exceed their liquids' measured surface tensions), and were 0.76 J/m² too high on average, most of all on nitrides, SiC and diamond, and their differences were worse than predicting none (1.04 against 0.54 J/m²). The dipole is unchecked. Where two metals' barriers were calculated to differ by 0.65 eV or more, the measured difference was typically a third of that, so a ranking of metals is the calculation's, and may not hold in real contacts. The 25 electron barriers that were calculated at 0.6 eV or less, with 1.5 eV or more for holes, were 0.5 eV too low on average. About a fifth of the library was added after this comparison: most of its magnets, ordered alloys and semimetals, every crystal of over 24 atoms, and those with Pr, Nd or a noble gas. Eleven electron barriers with those metals, seven of them Cr's, were then 0.77 eV off, or 0.43 without Cr on BN, which was 2.2 eV too low. Three more were stopped unfinished.", "properties": {"electron barrier": {"bar": "missed, with an error in a change of substrate of 0.63 eV, against a bar of 0.40 and 1.31 for predicting no change", "least_change_taken_as_resolved": "0.65 eV"}, "hole barrier": {"bar": "missed, with an error in a change of substrate of 0.80 eV, against a bar of 0.40 and 1.71 for predicting no change", "least_change_taken_as_resolved": "0.8 eV"}}, "failed": {"a barrier's change between two metals on one substrate": "an error of 0.44 eV, against a bar of 0.40 and 0.38 for predicting no change", "work of separation": "an error in a change of 1.04 J/m², against a bar of 0.45 and 0.54 for predicting no change"}}, "known_limit": "Against measurements of liquid metals on crystals with a gap, this method's works of separation did worse than predicting no change. They are those of ideal, clean faces, and can be many times the measured ones, above all on diamond, SiC and nitrides.", "warnings": ["Nothing tests how far the two crystals would react in time, or whether this interface could be grown. Other faces, endings or oxygen contents can give very different values."], "substrate": {"formula": "BN", "space_group": "P6_3/mmc", "lattice_lengths_A": [2.502, 2.502, 6.471], "face": "(0001)", "cells_in_the_ending": 1, "outer_planes_before_relaxing": "BN, BN at 3.2 Å", "on_the_relaxed_bare_face": "each element's outermost atom lies at a depth of 0.0 Å for B and 0.0 Å for N", "hse06_gap_eV": 5.52, "r2scan_rvv10_gap_without_spin_orbit_coupling_eV": 4.72, "spin_orbit_coupling_included": false, "bare_ionisation_energy_eV": 6.58, "bare_electron_affinity_eV": 1.07}, "film": {"formula": "W5Si3", "space_group": "I4/mcm", "lattice_lengths_A": [9.595, 9.595, 4.925], "face": "(110)", "cells_in_the_ending": 1, "outer_planes_before_relaxing": "W₂Si, W₂ at 1.0 Å, W₂Si₂ at 2.4 Å", "on_the_relaxed_bare_face": "each element's outermost atom lies at a depth of 0.0 Å for Si and 0.3 Å for W", "note": "The lattice lengths are the unstrained crystal's, and the bare levels the strained film's.", "bare_work_function_eV": 4.72}, "fit": "2 cells of W₅Si₃(110) on 12 of BN(0001), with [001] along [11-20], in 65.1 Å² and 208 atoms; the film is strained by +1.6% and −4.2% in the plane and +1.4% along its normal", "values": {"electron_barrier_eV": 2.98, "hole_barrier_eV": 2.54, "work_of_separation_J_per_m2": 0.43, "shortest_distance_across_A": 3.42, "interface_dipole_eV": 0.67}, "standard_errors": {}, "definitions": {"electron_barrier_eV": "The substrate's conduction edge less the Fermi level.", "hole_barrier_eV": "The Fermi level less the substrate's valence edge.", "work_of_separation_J_per_m2": "The energy to part the interface into two relaxed slabs, with the film still strained.", "shortest_distance_across_A": "The shortest distance between an atom of the substrate and one of the film.", "interface_dipole_eV": "How far joining raises the film's levels against the substrate's, from where a common vacuum level puts them."}, "search": ["the learned potential PET-MAD, with D3's dispersion, relaxed 30 placings of 3 pairs of endings, and has a work of separation of 0.24 J/m² for this one", "BN ends, before relaxing and in one cell of its face, in BN, BN at 3.2 Å", "W₅Si₃ ends, before relaxing and in one cell of its face, in W₂Si, W₂ at 1.0 Å, W₂Si₂ at 2.4 Å"], "other_endings": ["in the same DFT with W₅Si₃ ending in Si, W₂Si at 1.0 Å, W₂ at 2.0 Å (the cut goes through a plane of Si₂, and leaves it partly filled, with Si), which ranks 0.09 J/m² behind: electron barrier 3.40 eV, hole barrier 2.12 eV, dipole +0.50 eV and work of separation 0.35 J/m², with a bare work function of 4.96 eV for W₅Si₃ and Si–N nearest across (its joined cell's furthest atom, of N, moved 0.22 Å)", "in the same DFT with W₅Si₃ ending in Si₂, W₂Si at 1.0 Å, W₂ at 2.0 Å, which ranks 0.11 J/m² behind: electron barrier 3.25 eV, hole barrier 2.27 eV, dipole +0.46 eV and work of separation 0.35 J/m², with a bare work function of 4.77 eV for W₅Si₃ and Si–B nearest across (its joined cell's furthest atom, of N, moved 0.21 Å)"], "bonding": "shortest distance across 3.42 Å (Si–B, the film's atom first); contacts within 1.17 times their covalent radii and 0.7 Å of both atoms' shortest: none", "structure": {"cell_A": [[-5.005, 0.0, 0.0], [0.0, -13.002, 0.0], [0.0, 0.0, 46.08]], "symbols": "B N B N B N B N B N B N B N B N B N B N B N B N B N B N B N B N B N B N B N B N B N B N B N B N B N B N B N B N B N B N B N B N B N B N B N B N B N B N B N B N B N B N B N B N B N B N B N B N B N B N B N B N B N B N B N B N B N B N B N B N B N B N B N B N B N B N B N B N B N B N B N B N Si Si W W Si W W W W Si Si W W Si W W Si Si W W Si W W W W Si Si W W Si W W Si Si W W Si W W W W Si Si W W Si W W Si Si W W Si W W W W Si Si W W Si W W", "substrate_atoms": 144, "positions_from_the_learned_potential_A": [[-3.74, -9.39, 6.67], [-2.49, -10.11, 6.67], [-2.51, -10.12, 9.99], [-3.76, -9.4, 9.99], [-3.75, -9.39, 13.36], [-2.5, -10.11, 13.36], [-2.5, -10.11, 16.59], [-3.75, -9.39, 16.59], [-3.75, -9.38, 19.95], [-2.5, -10.1, 19.95], [-2.51, -10.1, 23.23], [-3.76, -9.37, 23.22], [-1.23, -9.39, 6.67], [-4.99, -10.11, 6.67], [-0.01, -10.12, 9.99], [-1.26, -9.4, 9.99], [-1.25, -9.39, 13.36], [-0.0, -10.11, 13.36], [-0.0, -10.11, 16.59], [-1.25, -9.39, 16.59], [-1.25, -9.38, 19.95], [-5.0, -10.1, 19.95], [-0.0, -10.1, 23.23], [-1.26, -9.37, 23.23], [-2.49, -7.22, 6.67], [-1.23, -7.95, 6.67], [-1.26, -7.96, 9.99], [-2.51, -7.23, 9.99], [-2.5, -7.22, 13.36], [-1.25, -7.95, 13.36], [-1.25, -7.95, 16.59], [-2.5, -7.22, 16.59], [-2.5, -7.21, 19.95], [-1.25, -7.93, 19.95], [-1.26, -7.93, 23.24], [-2.51, -7.21, 23.22], [-3.74, -5.06, 6.67], [-2.49, -5.78, 6.67], [-2.51, -5.79, 9.99], [-3.76, -5.07, 9.99], [-3.75, -5.06, 13.36], [-2.5, -5.78, 13.36], [-2.5, -5.78, 16.59], [-3.75, -5.06, 16.59], [-3.75, -5.04, 19.95], [-2.5, -5.77, 19.95], [-2.51, -5.76, 23.24], [-3.76, -5.04, 23.23], [-4.99, -7.22, 6.67], [-3.74, -7.95, 6.67], [-3.76, -7.96, 9.99], [-0.01, -7.23, 9.99], [-0.0, -7.22, 13.36], [-3.75, -7.95, 13.36], [-3.75, -7.95, 16.59], [-0.0, -7.22, 16.59], [-5.0, -7.21, 19.95], [-3.75, -7.93, 19.95], [-3.76, -7.93, 23.24], [-0.01, -7.21, 23.25], [-1.23, -5.06, 6.67], [-4.99, -5.78, 6.67], [-0.01, -5.79, 9.99], [-1.26, -5.07, 9.99], [-1.25, -5.06, 13.36], [-0.0, -5.78, 13.36], [-0.0, -5.78, 16.59], [-1.25, -5.06, 16.59], [-1.25, -5.05, 19.95], [-5.0, -5.77, 19.95], [-0.01, -5.76, 23.25], [-1.26, -5.04, 23.24], [-2.49, -2.89, 6.67], [-1.23, -3.61, 6.67], [-1.26, -3.62, 9.99], [-2.51, -2.9, 9.99], [-2.5, -2.89, 13.36], [-1.25, -3.61, 13.36], [-1.25, -3.61, 16.59], [-2.5, -2.89, 16.59], [-2.5, -2.88, 19.95], [-1.25, -3.6, 19.94], [-1.26, -3.6, 23.22], [-2.51, -2.87, 23.21], [-3.74, -0.72, 6.67], [-2.49, -1.44, 6.67], [-2.51, -1.45, 9.99], [-3.76, -0.73, 9.99], [-3.75, -0.72, 13.36], [-2.5, -1.44, 13.36], [-2.5, -1.44, 16.59], [-3.75, -0.72, 16.59], [-3.75, -0.71, 19.94], [-2.5, -1.43, 19.94], [-2.5, -1.43, 23.22], [-3.76, -0.71, 23.24], [-4.99, -2.89, 6.67], [-3.74, -3.61, 6.67], [-3.76, -3.62, 9.99], [-0.01, -2.9, 9.99], [-5.0, -2.89, 13.36], [-3.75, -3.61, 13.36], [-3.75, -3.61, 16.59], [-5.0, -2.89, 16.59], [-5.0, -2.88, 19.95], [-3.75, -3.6, 19.95], [-3.76, -3.6, 23.22], [-0.01, -2.87, 23.21], [-1.23, -0.72, 6.67], [-4.99, -1.44, 6.67], [-0.01, -1.45, 9.99], [-1.26, -0.73, 9.99], [-1.25, -0.72, 13.36], [-0.0, -1.44, 13.36], [-0.0, -1.44, 16.59], [-1.25, -0.72, 16.59], [-1.25, -0.71, 19.94], [-5.0, -1.43, 19.94], [-0.01, -1.43, 23.22], [-1.26, -0.7, 23.21], [-2.49, -11.56, 6.67], [-1.23, -12.28, 6.67], [-1.26, -12.29, 9.99], [-2.51, -11.57, 9.99], [-2.5, -11.56, 13.36], [-1.25, -12.28, 13.36], [-1.25, -12.28, 16.59], [-2.5, -11.56, 16.59], [-2.5, -11.55, 19.95], [-1.25, -12.27, 19.95], [-1.25, -12.26, 23.23], [-2.51, -11.54, 23.24], [-4.99, -11.56, 6.67], [-3.74, -12.28, 6.67], [-3.76, -12.29, 9.99], [-0.01, -11.57, 9.99], [-5.0, -11.56, 13.36], [-3.75, -12.28, 13.36], [-3.75, -12.28, 16.59], [-5.0, -11.56, 16.59], [-5.0, -11.55, 19.95], [-3.75, -12.27, 19.95], [-3.76, -12.26, 23.24], [-0.0, -11.54, 23.22], [-1.97, -5.13, 39.41], [-4.47, -5.12, 39.41], [-0.72, -0.55, 38.27], [-0.71, -3.2, 38.27], [-3.21, -1.88, 38.37], [-3.21, -4.14, 37.32], [-3.22, -12.62, 37.32], [-1.97, -1.88, 35.89], [-4.46, -1.88, 35.89], [-0.71, -12.68, 35.92], [-0.71, -4.08, 35.92], [-3.21, -12.58, 34.53], [-3.21, -4.18, 34.53], [-3.21, -1.88, 33.62], [-0.71, -3.18, 33.52], [-0.71, -0.57, 33.52], [-4.46, -5.13, 32.49], [-1.96, -5.13, 32.48], [-3.21, -0.57, 31.47], [-3.21, -3.18, 31.47], [-0.72, -1.88, 31.37], [-0.71, -4.17, 30.43], [-0.71, -12.58, 30.43], [-4.48, -1.88, 29.07], [-1.94, -1.88, 29.07], [-3.21, -12.68, 29.1], [-3.22, -4.08, 29.11], [-0.71, -12.58, 27.65], [-0.71, -4.18, 27.64], [-0.72, -1.88, 26.59], [-3.22, -3.17, 26.85], [-3.22, -0.59, 26.85], [-4.47, -11.63, 39.41], [-1.97, -11.63, 39.41], [-3.22, -7.05, 38.27], [-3.21, -9.7, 38.27], [-0.71, -8.38, 38.37], [-0.71, -10.64, 37.32], [-0.71, -6.11, 37.32], [-4.47, -8.38, 35.89], [-1.95, -8.38, 35.89], [-3.21, -6.18, 35.92], [-3.21, -10.58, 35.92], [-0.71, -6.08, 34.53], [-0.71, -10.68, 34.53], [-0.71, -8.38, 33.62], [-3.21, -9.69, 33.52], [-3.21, -7.07, 33.52], [-1.96, -11.63, 32.49], [-4.46, -11.63, 32.48], [-0.71, -7.08, 31.47], [-0.71, -9.68, 31.46], [-3.21, -8.38, 31.37], [-3.21, -10.67, 30.43], [-3.21, -6.08, 30.44], [-1.97, -8.38, 29.07], [-4.44, -8.38, 29.07], [-0.7, -6.18, 29.11], [-0.71, -10.58, 29.1], [-3.2, -6.08, 27.64], [-3.2, -10.68, 27.64], [-3.2, -8.38, 26.59], [-0.7, -9.65, 26.85], [-0.69, -7.08, 26.85]], "relaxed_positions_A": [[-3.74, -9.39, 6.67], [-2.49, -10.11, 6.67], [-2.51, -10.12, 9.99], [-3.76, -9.4, 9.99], [-3.75, -9.39, 13.36], [-2.5, -10.11, 13.36], [-2.5, -10.11, 16.59], [-3.75, -9.39, 16.59], [-3.75, -9.38, 19.92], [-2.5, -10.1, 19.92], [-2.51, -10.1, 23.22], [-3.76, -9.37, 23.21], [-1.23, -9.39, 6.67], [-4.99, -10.11, 6.67], [-0.01, -10.12, 9.99], [-1.26, -9.4, 9.99], [-1.25, -9.39, 13.36], [0.0, -10.11, 13.36], [0.0, -10.11, 16.59], [-1.25, -9.39, 16.59], [-1.25, -9.38, 19.92], [-5.0, -10.1, 19.92], [-0.0, -10.1, 23.22], [-1.25, -9.38, 23.24], [-2.49, -7.22, 6.67], [-1.23, -7.95, 6.67], [-1.26, -7.96, 9.99], [-2.51, -7.23, 9.99], [-2.5, -7.22, 13.36], [-1.25, -7.95, 13.36], [-1.25, -7.95, 16.59], [-2.5, -7.22, 16.59], [-2.5, -7.21, 19.92], [-1.25, -7.94, 19.92], [-1.26, -7.93, 23.24], [-2.51, -7.21, 23.22], [-3.74, -5.06, 6.67], [-2.49, -5.78, 6.67], [-2.51, -5.79, 9.99], [-3.76, -5.07, 9.99], [-3.75, -5.06, 13.36], [-2.5, -5.78, 13.36], [-2.5, -5.78, 16.59], [-3.75, -5.06, 16.59], [-3.75, -5.05, 19.92], [-2.5, -5.77, 19.92], [-2.51, -5.76, 23.22], [-3.76, -5.04, 23.21], [-4.99, -7.22, 6.67], [-3.74, -7.95, 6.67], [-3.76, -7.96, 9.99], [-0.01, -7.23, 9.99], [0.0, -7.22, 13.36], [-3.75, -7.95, 13.36], [-3.75, -7.95, 16.59], [0.0, -7.22, 16.59], [-5.0, -7.21, 19.92], [-3.75, -7.94, 19.92], [-3.76, -7.93, 23.23], [-0.01, -7.21, 23.25], [-1.23, -5.06, 6.67], [-4.99, -5.78, 6.67], [-0.01, -5.79, 9.99], [-1.26, -5.07, 9.99], [-1.25, -5.06, 13.36], [0.0, -5.78, 13.36], [0.0, -5.78, 16.59], [-1.25, -5.06, 16.59], [-1.25, -5.05, 19.92], [-5.0, -5.77, 19.92], [-0.01, -5.76, 23.23], [-1.26, -5.04, 23.21], [-2.49, -2.89, 6.67], [-1.23, -3.61, 6.67], [-1.26, -3.62, 9.99], [-2.51, -2.9, 9.99], [-2.5, -2.89, 13.36], [-1.25, -3.61, 13.36], [-1.25, -3.61, 16.59], [-2.5, -2.89, 16.59], [-2.5, -2.88, 19.92], [-1.25, -3.6, 19.92], [-1.26, -3.6, 23.22], [-2.51, -2.87, 23.23], [-3.74, -0.72, 6.67], [-2.49, -1.44, 6.67], [-2.51, -1.45, 9.99], [-3.76, -0.73, 9.99], [-3.75, -0.72, 13.36], [-2.5, -1.44, 13.36], [-2.5, -1.44, 16.59], [-3.75, -0.72, 16.59], [-3.75, -0.71, 19.92], [-2.5, -1.44, 19.92], [-2.5, -1.43, 23.24], [-3.76, -0.7, 23.26], [-4.99, -2.89, 6.67], [-3.74, -3.61, 6.67], [-3.76, -3.62, 9.99], [-0.01, -2.9, 9.99], [-5.0, -2.89, 13.36], [-3.75, -3.61, 13.36], [-3.75, -3.61, 16.59], [-5.0, -2.89, 16.59], [-5.0, -2.88, 19.92], [-3.75, -3.6, 19.92], [-3.76, -3.6, 23.21], [-0.01, -2.87, 23.21], [-1.23, -0.72, 6.67], [-4.99, -1.44, 6.67], [-0.01, -1.45, 9.99], [-1.26, -0.73, 9.99], [-1.25, -0.72, 13.36], [0.0, -1.44, 13.36], [0.0, -1.44, 16.59], [-1.25, -0.72, 16.59], [-1.25, -0.71, 19.92], [-5.0, -1.43, 19.92], [-0.01, -1.43, 23.23], [-1.25, -0.71, 23.22], [-2.49, -11.56, 6.67], [-1.23, -12.28, 6.67], [-1.26, -12.29, 9.99], [-2.51, -11.57, 9.99], [-2.5, -11.56, 13.36], [-1.25, -12.28, 13.36], [-1.25, -12.28, 16.59], [-2.5, -11.56, 16.59], [-2.5, -11.55, 19.92], [-1.25, -12.27, 19.92], [-1.26, -12.26, 23.23], [-2.51, -11.54, 23.22], [-4.99, -11.56, 6.67], [-3.74, -12.28, 6.67], [-3.76, -12.29, 9.99], [-0.01, -11.57, 9.99], [-5.0, -11.56, 13.36], [-3.75, -12.28, 13.36], [-3.75, -12.28, 16.59], [-5.0, -11.56, 16.59], [-5.0, -11.55, 19.92], [-3.75, -12.27, 19.92], [-3.76, -12.26, 23.23], [-0.0, -11.54, 23.22], [-1.97, -5.13, 39.39], [-4.47, -5.12, 39.39], [-0.72, -0.55, 38.25], [-0.71, -3.2, 38.26], [-3.21, -1.88, 38.35], [-3.21, -4.14, 37.3], [-3.21, -12.61, 37.3], [-1.97, -1.87, 35.88], [-4.46, -1.87, 35.88], [-0.71, -12.68, 35.9], [-0.71, -4.07, 35.91], [-3.21, -12.57, 34.51], [-3.21, -4.18, 34.51], [-3.21, -1.88, 33.6], [-0.71, -3.18, 33.5], [-0.71, -0.57, 33.5], [-4.46, -5.13, 32.47], [-1.96, -5.13, 32.47], [-3.21, -0.56, 31.43], [-3.21, -3.19, 31.43], [-0.71, -1.88, 31.34], [-0.71, -4.17, 30.4], [-0.71, -12.59, 30.4], [-4.48, -1.87, 29.03], [-1.94, -1.88, 29.03], [-3.2, -12.68, 29.07], [-3.22, -4.08, 29.07], [-0.72, -12.52, 27.56], [-0.7, -4.23, 27.57], [-0.71, -1.88, 26.57], [-3.2, -3.17, 26.83], [-3.22, -0.58, 26.83], [-4.47, -11.63, 39.39], [-1.97, -11.62, 39.39], [-3.22, -7.05, 38.25], [-3.21, -9.7, 38.26], [-0.71, -8.38, 38.35], [-0.71, -10.64, 37.3], [-0.71, -6.11, 37.3], [-4.47, -8.38, 35.88], [-1.95, -8.38, 35.88], [-3.21, -6.18, 35.9], [-3.21, -10.58, 35.91], [-0.71, -6.07, 34.51], [-0.71, -10.68, 34.51], [-0.71, -8.38, 33.6], [-3.21, -9.68, 33.5], [-3.21, -7.07, 33.5], [-1.96, -11.63, 32.47], [-4.46, -11.63, 32.47], [-0.71, -7.07, 31.43], [-0.71, -9.69, 31.43], [-3.21, -8.38, 31.34], [-3.21, -10.67, 30.4], [-3.21, -6.09, 30.4], [-1.98, -8.38, 29.03], [-4.44, -8.37, 29.03], [-0.72, -6.17, 29.07], [-0.7, -10.58, 29.06], [-3.2, -6.02, 27.56], [-3.22, -10.73, 27.57], [-3.21, -8.38, 26.57], [-0.72, -9.67, 26.83], [-0.7, -7.08, 26.83]], "largest_force_eV_per_A": 0.068}, "run_times": ["structure search with the learned potential PET-MAD and D3 (208 atoms): 751 s on 16 vCPUs (Intel Xeon).", "r²SCAN+rVV10 potentials and edges of a bulk crystal in our DFT code (4 atoms): 3 s on 16 vCPUs (AMD EPYC).", "HSE06 band edges of a bulk crystal in our DFT code (4 atoms): 4 s on 16 vCPUs (AMD EPYC).", "r²SCAN+rVV10 relaxation of a slab in our DFT code, 7 runs (64 to 208 atoms): 55 to 643 s each on 16 vCPUs (AMD EPYC, Intel Xeon).", "r²SCAN+rVV10 single point of a slab in our DFT code, 3 runs (208 atoms): 165 to 202 s each on 60 vCPUs (AMD EPYC).", "r²SCAN+rVV10 single point of a slab in our DFT code, 4 runs (64 to 144 atoms): 67 to 131 s each on 16 vCPUs (AMD EPYC, Intel Xeon)."]}